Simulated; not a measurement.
{"material": "Fm-3m RbF(100) on Cmcm La₃TaO₇(100)", "family": "junctions of semiconductors and insulators", "design": {"substrate": "La3TaO7", "film": "RbF", "fit": 1}, "method": "One abrupt interface between two stoichiometric slabs in vacuum, at 0 K, with the film strained to the substrate. Indices are on the axes of each space group's standard setting. Each crystal was relaxed beforehand in r²SCAN+rVV10 in VASP. The learned potential PET-MAD ranked its faces and endings, and with D3 chose the arrangement, and but for magnetic metals and some other magnets set the film's thinning and inner displacements and each slab's far face, which DFT holds as they are. r²SCAN+rVV10 in our DFT code (PAW, 480 eV, dipole correction) relaxed up to 6 Å on each side of the interface, and the same atoms of each slab alone, for up to three pairs of endings. The values are those of the pair with the highest work of separation less the cost of its two cuts, which is the potential's less what the bare slabs gain in DFT. Band edges are those of the unstrained bulk crystals in HSE06, plus any spin–orbit shift from r²SCAN in VASP, lined up by the atoms' potentials in each slab's middle, and followed to the interface along any field there.", "check_against_measurements": {"summary": "The valence offsets were compared with published measurements on 103 pairs, whatever face was measured, and the conduction offsets on 40, many of them derived from measured gaps. They were 0.91 and 0.93 eV off (root mean square). Half of the valence offsets were within 0.38 eV, but 19 missed by over 1 eV, and the worst by 3.9 eV. Sorted afterwards, those with a face that is said to be made neutral by a partly filled plane, or with a warning of a field, did no better than predicting no change, and those with a gap of over 6 eV were about 1.2 eV off. The work and the dipole are unchecked. About a fifth of the library was added after this comparison: most of its magnets, ordered alloys and semimetals, every crystal of over 24 atoms, and those with Pr, Nd or a noble gas.", "properties": {"valence offset": {"bar": "missed, with a mean error in a change of 0.92 eV, against a bar of 0.35 and 1.76 for predicting no change", "least_change_taken_as_resolved": "0.95 eV"}, "conduction offset": {"bar": "missed, with a mean error in a change of 0.70 eV, against a bar of 0.35 and 1.42 for predicting no change", "least_change_taken_as_resolved": "0.95 eV"}}}, "known_limit": "Our DFT code often warns that a k-mesh, which is shifted off Γ, lacks the crystal's symmetry. For 107 bulk crystals with that warning, the HSE06 gaps were within 0.1 eV of VASP's. Its effect on the slabs is untested.", "warnings": ["Nothing tests how far the two crystals would react in time, or whether this interface could be grown. Other faces, endings or oxygen contents can give very different values."], "substrate": {"formula": "La3TaO7", "space_group": "Cmcm", "lattice_lengths_A": [11.17, 7.529, 7.749], "face": "(100)", "cells_in_the_ending": 1, "outer_planes_before_relaxing": "La₂, O₆ at 1.1 Å, La₂Ta₂O₂ at 2.5 Å", "on_the_relaxed_bare_face": "each element's outermost atom lies at a depth of 0.0 Å for La, 0.5 Å for O and 2.4 Å for Ta", "hse06_gap_eV": 4.93, "r2scan_rvv10_gap_without_spin_orbit_coupling_eV": 3.94, "spin_orbit_coupling_included": true, "bare_ionisation_energy_eV": 3.94, "bare_electron_affinity_eV": -0.99}, "film": {"formula": "RbF", "space_group": "Fm-3m", "lattice_lengths_A": [5.588, 5.588, 5.588], "face": "(100)", "cells_in_the_ending": 1, "outer_planes_before_relaxing": "RbF, RbF at 2.8 Å", "on_the_relaxed_bare_face": "each element's outermost atom lies at a depth of 0.0 Å for Rb and 0.1 Å for F", "note": "The lattice lengths are the unstrained crystal's, and the bare levels the strained film's.", "hse06_gap_eV": 7.74, "r2scan_rvv10_gap_without_spin_orbit_coupling_eV": 6.35, "spin_orbit_coupling_included": true, "bare_ionisation_energy_eV": 7.13, "bare_electron_affinity_eV": -0.62}, "fit": "4 cells of RbF(100) on 1 of La₃TaO₇(100), with [01-1] along [010], in 58.3 Å² and 144 atoms; the film is strained by −1.9% and −4.7% in the plane and +1.6% along its normal", "values": {"valence_offset_eV": -2.87, "conduction_offset_eV": -0.06, "work_of_separation_J_per_m2": 0.68, "shortest_distance_across_A": 2.47, "interface_dipole_eV": 0.31, "alignment": "between types I and II, as the two conduction edges are nearly level"}, "standard_errors": {}, "definitions": {"valence_offset_eV": "The film's valence edge less the substrate's.", "conduction_offset_eV": "The film's conduction edge less the substrate's.", "work_of_separation_J_per_m2": "The energy to part the interface into two relaxed slabs, with the film still strained.", "shortest_distance_across_A": "The shortest distance between an atom of the substrate and one of the film.", "interface_dipole_eV": "How far joining raises the film's levels against the substrate's, from where a common vacuum level puts them."}, "search": ["the learned potential PET-MAD, with D3's dispersion, relaxed 32 placings, and has a work of separation of 0.79 J/m² for this one", "La₃TaO₇ ends, before relaxing and in one cell of its face, in La₂, O₆ at 1.1 Å, La₂Ta₂O₂ at 2.5 Å", "RbF ends, before relaxing and in one cell of its face, in RbF, RbF at 2.8 Å"], "other_endings": [], "bonding": "shortest distance across 2.47 Å (F–La, the film's atom first); contacts within 1.17 times their covalent radii and 0.7 Å of both atoms' shortest: F–La 5.1 per nm² at 2.47–2.73 Å, Rb–O 6.9 per nm² at 3.02–3.12 Å", "structure": {"cell_A": [[7.529, 0.0, 0.0], [0.0, 7.749, 0.0], [0.0, 0.0, 56.0]], "symbols": "La La O O O O O O La La Ta Ta O O O O O O O O La La La La O O O O O O La La Ta Ta O O O O O O O O La La La La O O O O O O La La Ta Ta O O O O O O O O La La La La O O O O O O La La Ta Ta O O O O O O O O La La Rb F Rb F Rb F Rb F Rb F Rb F Rb F Rb F Rb F Rb F Rb F Rb F Rb F Rb F Rb F Rb F Rb F Rb F Rb F Rb F Rb F Rb F Rb F Rb F Rb F Rb F Rb F Rb F", "substrate_atoms": 88, "positions_from_the_learned_potential_A": [[1.25, 5.81, 7.57], [6.27, 1.94, 7.57], [3.27, 5.81, 8.17], [4.25, 1.94, 8.17], [1.34, 3.71, 8.47], [1.35, 0.16, 8.47], [6.18, 4.04, 8.47], [6.18, 7.59, 8.46], [3.77, 7.75, 9.55], [3.76, 3.87, 9.55], [0.0, 0.0, 9.92], [7.53, 3.87, 9.92], [7.05, 1.94, 9.91], [0.47, 5.81, 9.9], [6.13, 4.15, 11.25], [6.13, 7.47, 11.25], [1.41, 3.6, 11.25], [1.4, 0.28, 11.25], [3.92, 1.94, 11.11], [3.61, 5.81, 11.11], [5.93, 1.94, 12.33], [1.6, 5.81, 12.33], [5.27, 5.81, 12.82], [2.26, 1.94, 12.82], [7.34, 5.81, 13.91], [0.19, 1.94, 13.91], [5.16, 3.61, 13.96], [5.16, 0.27, 13.96], [2.37, 4.14, 13.96], [2.37, 7.48, 13.96], [0.0, 0.0, 15.36], [0.0, 3.87, 15.36], [3.76, 0.0, 15.36], [3.76, 3.87, 15.36], [3.28, 1.94, 15.36], [4.25, 5.81, 15.36], [2.37, 4.14, 16.75], [2.37, 7.48, 16.75], [5.16, 3.61, 16.75], [5.16, 0.27, 16.75], [0.19, 1.94, 16.81], [7.34, 5.81, 16.81], [2.26, 1.94, 17.89], [5.27, 5.81, 17.89], [1.51, 5.81, 18.41], [6.02, 1.94, 18.41], [3.57, 5.81, 19.49], [3.96, 1.94, 19.49], [1.4, 3.61, 19.55], [1.4, 0.27, 19.55], [6.13, 4.14, 19.55], [6.13, 7.48, 19.55], [3.76, 0.0, 20.94], [3.76, 3.87, 20.94], [0.0, 0.0, 20.94], [0.0, 3.87, 20.94], [7.04, 1.94, 20.94], [0.49, 5.81, 20.94], [6.13, 4.14, 22.33], [6.13, 7.48, 22.33], [1.4, 3.61, 22.33], [1.4, 0.27, 22.33], [3.96, 1.94, 22.39], [3.57, 5.81, 22.39], [6.02, 1.94, 23.47], [1.51, 5.81, 23.47], [5.33, 5.81, 23.99], [2.14, 1.94, 23.95], [7.42, 5.81, 25.24], [0.21, 1.94, 25.2], [5.39, 3.63, 25.2], [5.4, 0.24, 25.2], [2.74, 4.21, 24.75], [2.75, 7.41, 24.74], [7.33, 0.0, 26.82], [7.33, 3.86, 26.81], [3.78, 7.74, 26.32], [3.78, 3.9, 26.32], [3.39, 1.94, 26.19], [4.29, 5.81, 26.44], [2.23, 4.0, 27.52], [2.25, 7.62, 27.53], [4.88, 3.66, 27.98], [4.91, 0.22, 27.97], [0.4, 1.93, 28.26], [6.94, 5.8, 28.25], [2.57, 1.94, 28.57], [4.82, 5.82, 28.88], [0.61, 3.94, 48.43], [6.26, 5.87, 48.36], [6.27, 5.88, 45.57], [0.62, 0.07, 45.61], [4.38, 0.06, 42.74], [6.26, 5.87, 42.74], [6.26, 5.87, 39.9], [4.38, 3.94, 39.9], [4.38, 0.06, 37.06], [6.26, 5.87, 37.06], [6.29, 5.88, 34.22], [4.38, 0.1, 34.25], [4.36, 0.24, 31.64], [5.92, 5.87, 31.18], [4.38, 3.94, 48.43], [2.5, 5.87, 48.36], [2.5, 5.88, 45.57], [4.39, 0.07, 45.61], [0.61, 0.06, 42.74], [2.5, 5.87, 42.74], [2.5, 5.87, 39.9], [0.61, 3.94, 39.9], [0.61, 0.06, 37.06], [2.5, 5.87, 37.06], [2.5, 5.89, 34.28], [0.66, 0.01, 33.81], [0.42, 7.75, 30.82], [2.89, 5.89, 30.71], [0.61, 0.06, 48.43], [6.26, 2.0, 48.36], [6.27, 2.01, 45.57], [0.62, 3.94, 45.61], [4.38, 3.94, 42.74], [6.26, 2.0, 42.74], [6.26, 2.0, 39.9], [4.38, 0.06, 39.9], [4.38, 3.94, 37.06], [6.26, 2.0, 37.06], [6.37, 2.01, 34.28], [4.37, 3.91, 34.27], [4.31, 3.78, 31.68], [6.28, 2.05, 31.57], [4.38, 0.06, 48.43], [2.5, 2.0, 48.36], [2.5, 2.01, 45.57], [4.39, 3.94, 45.61], [0.61, 3.94, 42.74], [2.5, 2.0, 42.74], [2.5, 2.0, 39.9], [0.61, 0.06, 39.9], [0.61, 3.94, 37.06], [2.5, 2.0, 37.06], [2.41, 2.0, 34.27], [0.66, 4.0, 33.98], [0.43, 4.05, 30.66], [2.4, 2.01, 31.02]], "relaxed_positions_A": [[1.25, 5.81, 7.57], [6.27, 1.94, 7.57], [3.27, 5.81, 8.17], [4.25, 1.94, 8.17], [1.34, 3.71, 8.47], [1.35, 0.16, 8.47], [6.18, 4.04, 8.47], [6.18, 7.59, 8.46], [3.77, 7.75, 9.55], [3.76, 3.87, 9.55], [0.0, 0.0, 9.92], [7.53, 3.87, 9.92], [7.05, 1.94, 9.91], [0.47, 5.81, 9.9], [6.13, 4.15, 11.25], [6.13, 7.47, 11.25], [1.41, 3.6, 11.25], [1.4, 0.28, 11.25], [3.92, 1.94, 11.11], [3.61, 5.81, 11.11], [5.93, 1.94, 12.33], [1.6, 5.81, 12.33], [5.27, 5.81, 12.82], [2.26, 1.94, 12.82], [7.34, 5.81, 13.91], [0.19, 1.94, 13.91], [5.16, 3.61, 13.96], [5.16, 0.27, 13.96], [2.37, 4.14, 13.96], [2.37, 7.48, 13.96], [0.0, 0.0, 15.36], [0.0, 3.87, 15.36], [3.76, 0.0, 15.36], [3.76, 3.87, 15.36], [3.28, 1.94, 15.36], [4.25, 5.81, 15.36], [2.37, 4.14, 16.75], [2.37, 7.48, 16.75], [5.16, 3.61, 16.75], [5.16, 0.27, 16.75], [0.19, 1.94, 16.81], [7.34, 5.81, 16.81], [2.26, 1.94, 17.89], [5.27, 5.81, 17.89], [1.51, 5.81, 18.41], [6.02, 1.94, 18.41], [3.57, 5.81, 19.49], [3.96, 1.94, 19.49], [1.4, 3.61, 19.55], [1.4, 0.27, 19.55], [6.13, 4.14, 19.55], [6.13, 7.48, 19.55], [3.76, 0.0, 20.94], [3.76, 3.87, 20.94], [0.0, 0.0, 20.94], [0.0, 3.87, 20.94], [7.04, 1.94, 20.94], [0.49, 5.81, 20.94], [6.13, 4.14, 22.33], [6.13, 7.48, 22.33], [1.4, 3.61, 22.33], [1.4, 0.27, 22.33], [3.96, 1.94, 22.39], [3.57, 5.81, 22.39], [6.02, 1.94, 23.47], [1.51, 5.81, 23.47], [5.33, 5.81, 23.98], [2.15, 1.94, 23.94], [7.42, 5.81, 25.25], [0.21, 1.94, 25.23], [5.37, 3.63, 25.21], [5.38, 0.24, 25.21], [2.68, 4.2, 24.82], [2.68, 7.42, 24.82], [7.37, 0.01, 26.8], [7.37, 3.86, 26.79], [3.78, 7.74, 26.34], [3.78, 3.89, 26.34], [3.38, 1.94, 26.22], [4.28, 5.81, 26.46], [2.25, 4.02, 27.6], [2.27, 7.61, 27.61], [4.89, 3.65, 28.01], [4.91, 0.23, 28.01], [0.42, 1.93, 28.29], [6.96, 5.81, 28.29], [2.6, 1.94, 28.6], [4.83, 5.82, 28.88], [0.64, 3.92, 48.38], [6.28, 5.86, 48.32], [6.29, 5.87, 45.53], [0.64, 0.05, 45.56], [4.4, 0.05, 42.7], [6.28, 5.86, 42.7], [6.28, 5.86, 39.86], [4.4, 3.92, 39.86], [4.4, 0.05, 37.02], [6.28, 5.86, 37.02], [6.3, 5.85, 34.13], [4.39, 0.09, 34.22], [4.45, 0.23, 31.58], [5.99, 5.84, 31.2], [4.4, 3.92, 48.38], [2.52, 5.86, 48.32], [2.53, 5.87, 45.53], [4.41, 0.05, 45.56], [0.64, 0.05, 42.7], [2.52, 5.86, 42.7], [2.52, 5.86, 39.86], [0.64, 3.92, 39.86], [0.64, 0.05, 37.02], [2.52, 5.86, 37.02], [2.53, 5.86, 34.09], [0.65, -0.02, 34.18], [0.45, 7.69, 30.57], [2.95, 5.86, 30.85], [0.64, 0.05, 48.38], [6.28, 1.99, 48.32], [6.29, 1.99, 45.53], [0.64, 3.93, 45.56], [4.4, 3.92, 42.7], [6.28, 1.98, 42.7], [6.28, 1.98, 39.86], [4.4, 0.05, 39.86], [4.4, 3.92, 37.02], [6.28, 1.98, 37.02], [6.39, 1.99, 34.26], [4.38, 3.88, 34.24], [4.42, 3.73, 31.61], [6.43, 2.0, 31.6], [4.4, 0.05, 48.38], [2.52, 1.99, 48.32], [2.53, 1.99, 45.53], [4.41, 3.93, 45.56], [0.64, 3.92, 42.7], [2.52, 1.98, 42.7], [2.52, 1.98, 39.86], [0.64, 0.05, 39.86], [0.64, 3.92, 37.02], [2.52, 1.98, 37.02], [2.42, 1.98, 34.14], [0.67, 3.98, 34.23], [0.48, 4.04, 30.5], [2.44, 1.97, 31.07]], "largest_force_eV_per_A": 0.077}, "run_times": ["structure search with the learned potential PET-MAD and D3 (144 atoms): 410 s on 16 vCPUs (AMD EPYC).", "r²SCAN+rVV10 potentials and edges of a bulk crystal in our DFT code, 2 runs (2 to 22 atoms): 7 s each on 16 vCPUs (AMD EPYC).", "HSE06 band edges of a bulk crystal in our DFT code (22 atoms): 7 s on 60 vCPUs (AMD EPYC).", "HSE06 band edges of a bulk crystal in our DFT code (2 atoms): 4 s on 16 vCPUs (AMD EPYC).", "r²SCAN+rVV10 relaxation of a slab in our DFT code, 3 runs (56 to 144 atoms): 36 to 454 s each on 16 vCPUs (AMD EPYC, Intel Xeon).", "r²SCAN+rVV10 single point of a slab in our DFT code, 3 runs (56 to 144 atoms): 37 to 239 s each on 16 vCPUs (AMD EPYC, Intel Xeon)."]}